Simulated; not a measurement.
{"formula": "Ba5Sb3F", "space_group": "I4/mcm", "property": "phonon spectrum", "method": {"name": "harmonic phonons by finite displacements in r²SCAN+rVV10", "program": "The DFT code for the forces and phonopy 4.13 for the interpolation, with our own scripts for the force constants and sums", "known_error": "In our tests of r²SCAN on insulators without moments, the highest optical frequency at Γ, without any longitudinal shift, was typically 1.3% from the measured one (91 crystals) and the entropy at 298 K 1.2% (62), with nine in ten within about 6 and 4%, but one soft polar mode was 30% too low."}, "notes": ["The force constants are from frozen waves at 4 distinct wavevectors, on a superlattice that is at least 18 Å across.", "The LO–TO splitting is from Born charges and ε∞ found by perturbation theory with r²SCAN.", "The optical frequencies at Γ are without the shift of the longitudinal modes.", "The sums over the modes are given whether or not the crystal survives to each temperature, and leave out anharmonicity and thermal expansion.", "An instability between the calculated wavevectors could be missed, as could a weak one to a uniform strain.", "The Debye temperature is that of a Debye spectrum with the same mean frequency, and can lie far from the usual one, which rests on the sound waves.", "The dispersion's lines are in the reciprocal axes of the conventional cell, and run from Γ up to the wave that doubles the primitive cell. A point with * is interpolated, which is least sure for the lowest branches, and can make a real mode imaginary. At ζ = 0 the longitudinal modes have their shift for that direction.", "Wavevectors q are in the reciprocal axes of the conventional cell.", "The values leave out spin–orbit coupling.", "The remaining notes are on the crystal's structure and ground state.", "Without spin–orbit coupling, a narrow gap in r²SCAN+rVV10 of a compound of Sb, Te, Hg or Tl can be too wide as well as too narrow.", "With spin–orbit coupling a gap in r²SCAN+rVV10 is usually too narrow, so it needn't be nearer the real one than the gap without."], "caution": "Some of these results are doubtful; see the notes after them.", "values": {"has_imaginary_modes": null, "highest_frequency_cm-1": 260, "optical_frequencies_at_gamma_cm-1": [30, 41, 41, 45, 50, 50, 52, 52, 53, 53, 54, 54, 60, 60, 63, 63, 67, 68, 70, 70, 72, 72, 72, 75, 75, 79, 81, 87, 92, 93, 94, 94, 101, 102, 106, 106, 111, 112, 112, 116, 118, 118, 129, 138, 143, 214, 214, 215, 215, 243, 244], "highest_longitudinal_frequency_at_gamma_cm-1": 258, "frequencies_at_zone_boundary_cm-1": {"q = (0, 0, 1)": [7, 31, 31, 40, 40, 46, 48, 51, 53, 53, 57, 57, 59, 59, 60, 60, 61, 67, 67, 70, 70, 70, 71, 72, 72, 73, 73, 73, 79, 79, 81, 87, 93, 93, 100, 102, 106, 106, 106, 108, 108, 110, 112, 117, 117, 125, 146, 151, 214, 214, 218, 218, 245, 260], "q = (1/2, 1/2, 0)": [22, 30, 35, 40, 41, 42, 46, 48, 50, 52, 53, 57, 57, 58, 58, 58, 60, 61, 62, 64, 66, 69, 70, 72, 73, 74, 74, 78, 80, 85, 87, 87, 92, 95, 101, 102, 102, 104, 105, 107, 108, 113, 113, 115, 122, 133, 139, 149, 215, 215, 216, 223, 244, 250], "q = (1/2, 0, 1/2)": [24, 24, 38, 38, 40, 40, 48, 48, 50, 50, 53, 53, 58, 58, 59, 59, 62, 62, 65, 65, 69, 69, 70, 70, 73, 73, 78, 78, 82, 82, 87, 87, 89, 89, 93, 93, 102, 102, 110, 110, 114, 114, 118, 118, 129, 129, 143, 143, 215, 215, 219, 219, 247, 247]}, "dispersion_cm-1": {"(ζ, 0, 0)": {"ζ = 0": [0, 0, 0, 30, 41, 41, 45, 50, 51, 52, 52, 53, 53, 54, 54, 60, 63, 63, 67, 68, 68, 70, 70, 72, 72, 74, 75, 76, 79, 81, 87, 92, 93, 94, 101, 102, 103, 106, 111, 112, 112, 113, 116, 118, 129, 131, 138, 143, 214, 214, 215, 226, 243, 244], "ζ = 1/2*": [23, 26, 34, 40, 42, 45, 45, 49, 49, 49, 49, 54, 58, 58, 60, 60, 61, 63, 64, 67, 68, 70, 70, 72, 73, 75, 76, 81, 83, 84, 84, 85, 88, 90, 92, 94, 99, 106, 110, 112, 112, 115, 117, 117, 129, 129, 140, 145, 215, 216, 217, 222, 244, 250], "ζ = 1": [7, 31, 31, 40, 40, 46, 48, 51, 53, 53, 57, 57, 59, 59, 60, 60, 61, 67, 67, 70, 70, 70, 71, 72, 72, 73, 73, 73, 79, 79, 81, 87, 93, 93, 100, 102, 106, 106, 106, 108, 108, 110, 112, 117, 117, 125, 146, 151, 214, 214, 218, 218, 245, 260]}, "(ζ, ζ, 0)": {"ζ = 0": [0, 0, 0, 30, 41, 41, 45, 50, 51, 52, 52, 53, 53, 54, 54, 60, 63, 63, 67, 68, 68, 70, 70, 72, 72, 74, 75, 76, 79, 81, 87, 92, 93, 94, 101, 102, 103, 106, 111, 112, 112, 113, 116, 118, 129, 131, 138, 143, 214, 214, 215, 226, 243, 244], "ζ = 1/4*": [23, 24, 25, 39, 39, 43, 45, 46, 48, 51, 52, 52, 55, 55, 58, 59, 61, 63, 64, 67, 68, 68, 69, 71, 73, 73, 76, 79, 80, 83, 87, 89, 90, 94, 94, 101, 102, 106, 109, 112, 113, 114, 115, 115, 127, 132, 139, 145, 215, 215, 215, 225, 243, 247], "ζ = 1/2": [22, 30, 35, 40, 41, 42, 46, 48, 50, 52, 53, 57, 57, 58, 58, 58, 60, 61, 62, 64, 66, 69, 70, 72, 73, 74, 74, 78, 80, 85, 87, 87, 92, 95, 101, 102, 102, 104, 105, 107, 108, 113, 113, 115, 122, 133, 139, 149, 215, 215, 216, 223, 244, 250]}, "(0, 0, ζ)": {"ζ = 0": [0, 0, 0, 30, 41, 41, 45, 50, 50, 52, 52, 53, 53, 54, 54, 60, 60, 63, 63, 67, 70, 70, 72, 72, 72, 75, 75, 78, 81, 87, 90, 92, 93, 94, 94, 101, 102, 106, 106, 111, 112, 112, 118, 118, 129, 133, 138, 143, 214, 214, 215, 215, 244, 258], "ζ = 1/2*": [20, 20, 20, 30, 44, 44, 46, 51, 51, 52, 56, 56, 56, 58, 58, 58, 60, 60, 61, 69, 69, 69, 70, 71, 74, 74, 77, 77, 83, 84, 87, 89, 93, 94, 94, 102, 105, 105, 105, 109, 111, 111, 117, 117, 120, 128, 145, 146, 214, 214, 217, 217, 245, 259], "ζ = 1": [7, 31, 31, 40, 40, 46, 48, 51, 53, 53, 57, 57, 59, 59, 60, 60, 61, 67, 67, 70, 70, 70, 71, 72, 72, 73, 73, 73, 79, 79, 81, 87, 93, 93, 100, 102, 106, 106, 106, 108, 108, 110, 112, 117, 117, 125, 146, 151, 214, 214, 218, 218, 245, 260]}}, "density_of_states": {"bin_width_cm-1": 20, "percent_of_modes": [1, 6, 22, 23, 14, 15, 4, 3, 0, 0, 6, 1, 4, 0]}, "mean_frequency_cm-1": 94, "mean_frequency_by_element_cm-1": {"Ba": 75, "Sb": 84, "F": 218}, "debye_temperature_of_the_mean_frequency_K": 180, "widest_gap_cm-1": 63, "branch_groups": [{"branches": 48, "range_cm-1": [0, 151], "kinetic_energy_percent": {"Ba": 62, "Sb": 37}}, {"branches": 4, "range_cm-1": [214, 226], "kinetic_energy_percent": {"F": 93}}, {"branches": 2, "range_cm-1": [243, 260], "kinetic_energy_percent": {"F": 95}}], "zero_point_energy_meV_per_atom": 17.5, "vibrational_free_energy_meV_per_atom": {"50 K": 15, "100 K": 6, "200 K": -27, "298 K": -72, "600 K": -254, "1000 K": -556}, "vibrational_entropy_J_per_K_mol_atoms": {"50 K": 10.7, "100 K": 23.4, "200 K": 39.1, "298 K": 48.7, "600 K": 66.0, "1000 K": 78.7}, "isochoric_heat_capacity_J_per_K_mol_atoms": {"50 K": 15.0, "100 K": 21.0, "200 K": 23.8, "298 K": 24.4, "600 K": 24.8, "1000 K": 24.9}, "isochoric_specific_heat_at_298_K_J_per_g_K": 0.205, "mean_on_site_force_constant_N_per_m": {"Ba": 55, "Sb": 57, "F": 55}, "rms_displacement_along_one_axis_at_298_K_Å": null, "rms_displacement_along_one_axis_at_0_K_Å": null, "rms_displacement_by_axis_at_298_K_Å": null}, "structure": {"cell": {"a": 9.401, "c": 15.391}, "sites": [["Ba", "4c", 0, 0, 0], ["Ba", "16l", 0.1532, 0.6532, 0.1426], ["Sb", "4a", 0, 0, 0.25], ["Sb", "8h", 0.3488, 0.8488, 0], ["F", "4b", 0, 0.5, 0.25]], "relaxed_in": "r²SCAN+rVV10", "starting_structure": "a guess, made by putting other elements into another crystal's structure, and relaxing or resizing it with learned potentials"}, "ground_state": {"method": "r²SCAN+rVV10", "program": "dft", "energy_above_hull_meV_per_atom": 0, "magnetic_order": "none"}, "notes_on_the_results": {"notes": ["The zone's boundary is listed only where a wave doubles the cell. The softest mode there has 97% of its kinetic energy on Ba. Ba moves furthest.", "A mode at Γ or on the zone's boundary is too soft, beside the calculation's noise, to be sure of its frequency or that it's real, so the displacements are unsettled and may be far off, and the sums at 50 to 200 K are less sure than the rest."]}, "run_times": {"this_property": ["r²SCAN+rVV10 single point, 42 runs: from 17 s (18 atoms, 128 k-points) to 4.1 min (36 atoms, 64 k-points) on 16 vCPUs, summing to 94 min.", "r²SCAN DFPT permittivity and Born charges with their ground state (18 atoms, 32 k-points, further k-points of its own for the field's response): 95 s on 16 vCPUs (AMD EPYC).", "phonopy, phonon spectrum and thermal properties from given force constants (18 atoms): 4 s on 4 vCPUs (Intel Xeon).", "phonopy, phonon density of states from given force constants (18 atoms): 2 s on 4 vCPUs (Intel Xeon).", "phonopy, phonon dispersion from given force constants (18 atoms): 3 s on 4 vCPUs (Intel Xeon).", "Together these used 26 vCPU-hours."]}}